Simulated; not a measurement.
{"material": "amorphous Si₅₄Sr₂₉Ta₁₇ oxynitride with 35% N", "family": "silicate, aluminate and oxynitride glasses", "design": {"Al": 0, "Mg": 0, "Sr": 29, "La": 0, "Y": 0, "Sc": 0, "Ta": 17, "Ti": 0, "nitrogen": 35}, "nominal_atomic_percent": {"Si": 21.36, "Sr": 11.47, "Ta": 6.73, "O": 39.28, "N": 21.15}, "method": "One small cell of this glass, which a learned potential quenched from the melt. r²SCAN in the DFT code relaxed the atoms without spin, in a cell whose volume the potential had set, and HSE06 was run on the result. A gap lies between a cell's highest filled and lowest empty levels at Γ, so tail and defect states count. The formation energy is from the elements' crystals and O₂ and N₂ molecules, with no correction. The quench is many orders of magnitude faster than any real melt's, and the glass has no hydrogen or pores, so a deposited film may be denser or lighter. This composition may crystallise, unmix or lose nitrogen when it is really melted.", "check_against_measurements": "None of these values has been checked against measurements.", "atoms_in_the_cell": {"N": 17, "O": 31, "Si": 17, "Sr": 10, "Ta": 5}, "shows_crystalline_order": false, "formation_energy_ev_per_atom": -2.366, "r2scan_gap_ev": 3.101, "hse06_gap_ev": 4.011, "relaxation": {"converged": true, "steps": 7, "energy_change_ev": -0.23, "largest_force_left_ev_per_angstrom": 0.042}, "structure_from_the_learned_potential": {"cubic_cell_side_angstrom": 10.534, "positions_angstrom": {"N": [[8.801, 8.333, 4.806], [9.234, 0.545, 7.311], [1.877, 2.686, 3.688], [2.958, 1.947, 0.608], [1.32, 5.858, 7.721], [0.899, 7.846, 5.866], [0.762, 3.296, 0.882], [3.042, 4.822, 1.213], [1.496, 0.48, 8.45], [7.204, 10.138, 9.036], [8.731, 4.282, 1.558], [10.103, 1.208, 2.036], [2.322, 7.63, 1.463], [5.46, 8.626, 10.435], [2.508, 3.582, 9.128], [4.468, 0.326, 9.252], [0.136, 2.456, 5.937]], "O": [[8.454, 4.447, 9.442], [3.155, 8.548, 4.005], [5.749, 2.405, 5.242], [6.237, 8.794, 2.776], [6.504, 1.257, 2.901], [10.106, 6.183, 0.235], [5.184, 8.608, 7.704], [9.969, 3.9, 3.762], [2.255, 10.322, 2.256], [4.229, 5.383, 7.032], [8.321, 1.372, 4.837], [1.285, 4.954, 5.19], [6.943, 6.556, 5.816], [7.294, 6.153, 0.542], [4.348, 0.157, 5.274], [6.428, 0.484, 6.733], [8.444, 5.984, 3.662], [9.876, 9.719, 9.55], [7.447, 2.364, 8.113], [5.844, 4.117, 9.503], [8.14, 8.781, 0.736], [7.486, 2.388, 0.23], [9.546, 5.889, 6.095], [0.022, 10.366, 5.055], [7.268, 3.645, 3.742], [9.905, 1.823, 9.534], [8.424, 7.607, 8.878], [4.94, 6.491, 1.624], [0.533, 8.531, 3.256], [3.966, 2.012, 7.145], [3.378, 6.596, 9.781]], "Si": [[8.713, 5.426, 0.283], [0.647, 6.243, 6.194], [2.152, 8.71, 2.772], [10.421, 8.676, 4.82], [10.349, 0.495, 8.657], [5.067, 1.218, 6.21], [7.595, 0.73, 7.835], [3.425, 6.458, 0.955], [6.979, 2.082, 4.174], [8.394, 6.749, 5.177], [9.716, 1.104, 5.751], [7.193, 3.275, 9.429], [5.509, 9.54, 8.991], [2.37, 3.563, 0.339], [0.685, 3.398, 4.693], [8.572, 4.454, 3.215], [8.354, 9.001, 9.637]], "Sr": [[0.909, 7.772, 9.625], [6.389, 6.431, 8.166], [10.376, 3.789, 8.005], [5.467, 8.499, 5.138], [4.714, 0.149, 1.513], [3.756, 3.916, 5.199], [2.355, 9.844, 6.171], [0.761, 5.712, 2.333], [8.449, 9.997, 2.895], [5.666, 4.068, 1.421]], "Ta": [[1.513, 1.629, 2.13], [6.4, 7.792, 1.205], [2.99, 5.325, 8.398], [3.054, 1.485, 9.01], [9.537, 2.503, 0.797]]}}, "structure_relaxed_by_dft": {"cubic_cell_side_angstrom": 10.534, "positions_angstrom": {"N": [[8.769, 8.348, 4.829], [9.247, 0.537, 7.33], [1.847, 2.686, 3.675], [2.979, 1.948, 0.624], [1.31, 5.894, 7.756], [0.917, 7.873, 5.861], [0.758, 3.275, 0.877], [3.016, 4.831, 1.175], [1.514, 0.454, 8.452], [7.214, 10.133, 9.051], [8.732, 4.304, 1.569], [10.077, 1.238, 2.029], [2.297, 7.608, 1.476], [5.467, 8.658, 10.468], [2.507, 3.576, 9.094], [4.44, 0.262, 9.234], [0.15, 2.45, 5.955]], "O": [[8.46, 4.412, 9.454], [3.167, 8.546, 3.985], [5.764, 2.415, 5.265], [6.225, 8.839, 2.746], [6.502, 1.271, 2.931], [10.104, 6.16, 0.198], [5.245, 8.564, 7.71], [9.958, 3.935, 3.804], [2.196, 10.328, 2.306], [4.179, 5.328, 7.061], [8.328, 1.389, 4.853], [1.321, 4.92, 5.237], [6.94, 6.522, 5.815], [7.272, 6.158, 0.457], [4.413, 0.15, 5.217], [6.431, 0.47, 6.752], [8.416, 6.018, 3.651], [9.885, 9.757, 9.601], [7.441, 2.355, 8.114], [5.84, 4.086, 9.48], [8.139, 8.759, 0.744], [7.484, 2.378, 0.234], [9.57, 5.904, 6.075], [0.003, 10.378, 5.029], [7.276, 3.654, 3.752], [9.913, 1.84, 9.527], [8.474, 7.647, 8.858], [4.927, 6.489, 1.63], [0.515, 8.526, 3.266], [3.953, 1.942, 7.109], [3.43, 6.638, 9.783]], "Si": [[8.698, 5.425, 0.266], [0.666, 6.273, 6.207], [2.127, 8.691, 2.781], [10.396, 8.677, 4.823], [10.372, 0.506, 8.683], [5.092, 1.193, 6.186], [7.606, 0.724, 7.85], [3.421, 6.47, 0.946], [6.989, 2.099, 4.19], [8.387, 6.757, 5.18], [9.718, 1.1, 5.77], [7.189, 3.25, 9.434], [5.531, 9.514, 8.982], [2.364, 3.553, 0.311], [0.672, 3.407, 4.706], [8.566, 4.482, 3.219], [8.376, 9.009, 9.657]], "Sr": [[0.869, 7.805, 9.615], [6.464, 6.419, 8.178], [10.393, 3.803, 8.024], [5.487, 8.478, 5.115], [4.7, 0.1, 1.552], [3.736, 3.866, 5.263], [2.345, 9.968, 6.053], [0.754, 5.655, 2.277], [8.434, 10.006, 2.873], [5.648, 4.11, 1.349]], "Ta": [[1.488, 1.627, 2.124], [6.403, 7.793, 1.214], [2.985, 5.345, 8.435], [3.067, 1.456, 9.019], [9.523, 2.521, 0.8]]}}, "run_times": ["a learned potential's quench at 7 K/ps in LAMMPS, 4 melts to a run, 4 runs (402 atoms): 3,438 to 4,545 s each on 4 vCPUs (AMD EPYC).", "a learned potential's quench of 6 small cells in LAMMPS (81 atoms): 288 s on 4 vCPUs (AMD EPYC).", "r²SCAN relaxation, 6 runs (77 to 84 atoms): 45 to 149 s each on 16 vCPUs (AMD EPYC).", "r²SCAN single point, 6 runs (77 to 84 atoms): 8 to 12 s each on 16 vCPUs (AMD EPYC, Intel Xeon).", "HSE06 single point, 6 runs (77 to 84 atoms): 14 to 27 s each on 16 vCPUs (AMD EPYC, Intel Xeon)."]}